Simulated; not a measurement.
{"series": "Thermal ALD on Al₃Ta(110) from TaCl5", "what_changes": "the co-reactant", "about": "These values are gathered from the members' own records, and the series may have further members that aren't given here. A pair of members is compared in the methods that have both. The methods disagree on it if two put it in opposite orders, each by more than any stated margin, and it's otherwise too close to tell if one is within that margin. Signs are counted likewise. A percentage is null where the mean size is within the margin. Agreement between methods doesn't show that they're right.", "quantities": [{"quantity": "the lowest temperature at which the film grows, limited or not, in K", "methods_and_checks": ["Our own mean-field simulations of thermal ALD on one face of the film, every 25 °C from 50 to 650 °C, with rate constants from plane-wave DFT: rev-vdW-DF2's structures and vibrations, and each functional's single points. Doses are 10 Pa of the precursor for 2 s and 100 Pa of each co-reactant for 10 s. optB88-vdW is close kin to rev-vdW-DF2, and RPBE has no dispersion, which can give a molecule a false barrier to landing. The model has only the film's own surface and buries free carbon only where a quantity says so, so it can miss the decomposition that ends a real window. It assumes that by-products never return, so that an uphill cycle can run, that a dose of Si or B limits itself, and that just one layer of a compound film can react in a cycle, and mixes freely. It also assumes that H and a co-reactant's own species don't crowd the precursor's, though in DFT's layers they do. Many windows rest on that, so a note gives rev-vdW-DF2's value with shared crowding where it differs. Each cycle has its own list of steps, whose choice can change a carbon-bearing precursor's growth hundreds of times, and decide whether there is any. A full layer can jam, since a step's products need their whole size in it, which can give a false lack of growth. Growth can be very sensitive to those sizes: making one residue 7% smaller cut one cycle's a hundredfold, and giving fragments that differ only in H their own sizes, in place of one, moved some onsets by over 200 K, in several functionals alike. Growth counts as the film's where it's near its composition, the precursor doesn't go on depositing with its residues, and no one foreign solid stays favoured, with over one atom a nm² of its foreign elements on the face, through all the doses (in unlimited growth, the precursor's) of the last cycle, or of most of the last ones where they swing. One usually is after some dose, so a real film may be impure. Growth doesn't count as self-limited where a longer dose of the precursor, or of a co-reactant with Al or Zn, was found to raise the deposit steeply, to several layers. All four functionals put every checked deposition from a halide, a carbonyl or RuO4 too far uphill, by about half of its enthalpy's mean size, so a lack of growth, or etching, may be false even where they agree. This model missed our pass mark against published processes (70% of each outcome right, and temperatures within 50 K, better than guessing their median and 75% in order). So did an earlier version, whose cases guided its changes. It ran at its own doses, on flat faces, and is fitted to no case, but wasn't built blind to any. Growth counted, self-limited or not, at any temperature that the paper tried, unless one foreign solid stayed favoured. The figures are rev-vdW-DF2's. Its new cases are too few for a pass. Of 6 processes that grew the metal, it grew it in 3, but all of those are just old cases with one more dose. In 6 that grew an oxide or a nitride, it grew no metal, but nothing else either. For 7 precursors, its temperatures of decomposition were a mean 219 K from the published ones (42% of the absolute temperature; +162 K with its sign), or 120 K (23%; +40 K) if their carbon can become graphite, against 85 K for guessing their median. Many of the published ones are only upper bounds, and one is disputed. On the old cases, which are no test of the changes, it grew the metal in 19 of the 24 that did (RPBE in 4, and rev-vdW-DF2 in 2 if every adsorbate crowds every other), and wrongly in 3 of the 11 that didn't. It was off by 78 K (16%; +58 K) in 18 lowest reported temperatures of growth, against 47 K for guessing, and by 267 K (50%; +255 K) in 8 of decomposition, or 126 K (24%; +37 K) with graphite, against 86 K. Temperatures outside 50 to 650 °C count as those ends, and without graphite 9 of the 15 precursors didn't decompose below 650 °C. Most of the processes that grew the metal burn the ligands of Ru, Rh or Ir, and none confirms the model's growth from a chloride, or of a silicide or an aluminide. The model also missed our pass mark on published processes for Co, Cu, Ni, Pt, W and four nitrides, with no silicide or aluminide among them. They were listed beforehand, but the model was then changed after runs on closely related cycles, and a few weren't calculated. In rev-vdW-DF2 it grew the metal in 13 of 15 that did (7 if every adsorbate crowds every other, and 4 in RPBE), though two of those were only a Cu precursor's own decomposition. The count stayed at 13 until more of nitrogen's steps were added, which made it 14, but that came after these results had been seen, so the gain is no test. It grew the metal in just 2 of 12 more that had been set aside as poorer tests. It grew a conducting nitride in 2 of 10 that did, and only from 450 °C. Of 28 that gave an oxide, another nitride or nothing, it wrongly grew the conductor in 11 (4 with that crowding), and nothing in 14. With O₂ or O₃ as the only co-reactant, all 12 processes of Co, Cu, Ni and W really gave oxides, but it gave the metal in 7. It was off by a mean 122 K (23% of the absolute temperature; +89 K with its sign) in 11 lowest reported temperatures of growth, most of all on the nitrides, against 79 K for guessing their median. In 11 temperatures of decomposition, many only bounds and none on Cu or Ni, it was off by 264 K (51%; +264 K), or 135 K (26%; +84 K) with graphite, against 66 K. Those figures count as 650 °C the 2 that didn't grow below that, and the 7 that didn't decompose (1 with graphite)."], "members": [{"member": "Al(C2H5)3", "note": "None up to 923 K in RPBE. With shared crowding, 498 K. TaCl4 leaves as fast as its vapour pressure in the model allows at 125 °C in rev-vdW-DF2; 125 to 150 °C in r²SCAN+rVV10; 150 to 225 °C in optB88-vdW. That rate is an upper bound, and the pressure can be several powers of ten off, so any etching, onset or end of growth there is unsure. In rev-vdW-DF2 at 200 to 400 °C a dose converts or removes nearly all of the main solid in the one layer within reach, so with a deeper reach it might go on. Near or below the simulated amounts of Cl*, DFT's layers rebuild the face or react, so their saturation is unsure, and a real face may go on reacting.", "rev-vdW-DF2": 473.0, "r²SCAN+rVV10": 498.0, "optB88-vdW": 473.0}, {"member": "Al(CH3)2Cl and then H2", "note": "None up to 923 K in rev-vdW-DF2 and optB88-vdW. No calculated solid limits how fast AlHCl2 can leave, so that volatility is assumed. TaCl4 leaves as fast as its vapour pressure in the model allows at 125 °C in rev-vdW-DF2; 125 °C in r²SCAN+rVV10; 150 °C in optB88-vdW. That rate is an upper bound, and the pressure can be several powers of ten off, so any etching, onset or end of growth there is unsure. In rev-vdW-DF2 at 325 to 400 °C a dose converts or removes nearly all of the main solid in the one layer within reach, so with a deeper reach it might go on. Near or below the simulated amounts of Cl*, DFT's layers rebuild the face or react, so their saturation is unsure, and a real face may go on reacting.", "r²SCAN+rVV10": 648.0, "RPBE": 598.0}, {"member": "Al(CH3)3", "note": "None up to 923 K in r²SCAN+rVV10. With shared crowding, none. TaCl4 leaves as fast as its vapour pressure in the model allows at 125 °C in rev-vdW-DF2; 125 to 150 °C in r²SCAN+rVV10; 150 to 175 °C in optB88-vdW. That rate is an upper bound, and the pressure can be several powers of ten off, so any etching, onset or end of growth there is unsure. In rev-vdW-DF2 at 275 to 400 °C a dose converts or removes nearly all of the main solid in the one layer within reach, so with a deeper reach it might go on. Near or below the simulated amounts of Cl*, DFT's layers rebuild the face or react, so their saturation is unsure, and a real face may go on reacting.", "rev-vdW-DF2": 573.0, "optB88-vdW": 648.0, "RPBE": 823.0}, {"member": "Al(CH3)3 and then H2", "note": "None up to 923 K in optB88-vdW. TaCl4 leaves as fast as its vapour pressure in the model allows at 125 °C in rev-vdW-DF2; 125 to 150 °C in r²SCAN+rVV10; 150 to 175 °C in optB88-vdW. That rate is an upper bound, and the pressure can be several powers of ten off, so any etching, onset or end of growth there is unsure. In rev-vdW-DF2 at 300 to 400 °C a dose converts or removes nearly all of the main solid in the one layer within reach, so with a deeper reach it might go on. Near or below the simulated amounts of Cl*, DFT's layers rebuild the face or react, so their saturation is unsure, and a real face may go on reacting.", "rev-vdW-DF2": 898.0, "r²SCAN+rVV10": 648.0, "RPBE": 823.0}, {"member": "Al(CH3CH(CH2)CH3)3", "note": "None up to 923 K in rev-vdW-DF2, r²SCAN+rVV10, optB88-vdW and RPBE. With shared crowding, 423 K. TaCl4 leaves as fast as its vapour pressure in the model allows at 125 to 175 °C in rev-vdW-DF2; 175 °C in r²SCAN+rVV10; 150 to 225 °C in optB88-vdW. That rate is an upper bound, and the pressure can be several powers of ten off, so any etching, onset or end of growth there is unsure. In rev-vdW-DF2 at 175 to 400 °C a dose converts or removes nearly all of the main solid in the one layer within reach, so with a deeper reach it might go on. Near or below the simulated amounts of Cl* and H*, DFT's layers rebuild the face or react, so their saturation is unsure, and a real face may go on reacting."}, {"member": "Al(N(CH3)2)3 and then H2", "note": "None up to 923 K in rev-vdW-DF2, r²SCAN+rVV10, optB88-vdW and RPBE. In r²SCAN+rVV10 and optB88-vdW it may lie at a temperature above 673 K whose equations couldn't be integrated. The cycles already deposit from 573 K in rev-vdW-DF2 (solid TaC), 648 K in r²SCAN+rVV10 (solid TaN) and 598 K in optB88-vdW (solid TaC), and only the favouring of that solid keeps this from counting. How much of it would form wasn't calculated. TaCl4 leaves as fast as its vapour pressure in the model allows at 125 °C in rev-vdW-DF2; 125 °C in r²SCAN+rVV10; 150 to 175 °C in optB88-vdW. That rate is an upper bound, and the pressure can be several powers of ten off, so any etching, onset or end of growth there is unsure. In rev-vdW-DF2 at 300 to 400 °C a dose converts or removes nearly all of the main solid in the one layer within reach, so with a deeper reach it might go on. Near or below the simulated amounts of Cl* and N*, DFT's layers rebuild the face or react, so their saturation is unsure, and a real face may go on reacting."}, {"member": "AlCl3 and then H2", "note": "None up to 923 K in rev-vdW-DF2, r²SCAN+rVV10, optB88-vdW and RPBE. TaCl4 leaves as fast as its vapour pressure in the model allows at 125 °C in rev-vdW-DF2; 125 °C in r²SCAN+rVV10; 150 to 175 °C in optB88-vdW. That rate is an upper bound, and the pressure can be several powers of ten off, so any etching, onset or end of growth there is unsure. Near or below the simulated amounts of Cl*, DFT's layers rebuild the face or react, so their saturation is unsure, and a real face may go on reacting."}, {"member": "AlH(CH3)2", "note": "With shared crowding, 523 K. TaCl4 leaves as fast as its vapour pressure in the model allows at 125 to 150 °C in rev-vdW-DF2; 125 to 150 °C in r²SCAN+rVV10; 150 to 200 °C in optB88-vdW. That rate is an upper bound, and the pressure can be several powers of ten off, so any etching, onset or end of growth there is unsure. At 225 °C in optB88-vdW the cycles don't settle, but swing, and their mean is given. Such swings need the model's uniform layer, and may not be real. In rev-vdW-DF2 at 175 to 400 °C a dose converts or removes nearly all of the main solid in the one layer within reach, so with a deeper reach it might go on. Near or below the simulated amounts of Cl*, DFT's layers rebuild the face or react, so their saturation is unsure, and a real face may go on reacting.", "rev-vdW-DF2": 473.0, "r²SCAN+rVV10": 523.0, "optB88-vdW": 498.0, "RPBE": 473.0}, {"member": "AlH3(N(CH3)3)", "note": "None up to 923 K in rev-vdW-DF2 and r²SCAN+rVV10. With shared crowding, 473 K. No calculated solid limits how fast AlHCl2, AlH3 and AlH2Cl can leave, so that volatility is assumed. TaCl4 leaves as fast as its vapour pressure in the model allows at 125 to 150 °C in rev-vdW-DF2; 125 to 175 °C in r²SCAN+rVV10; 150 to 225 °C in optB88-vdW. That rate is an upper bound, and the pressure can be several powers of ten off, so any etching, onset or end of growth there is unsure. Whether the film grows up to 400 °C in rev-vdW-DF2 is reversed if a metal atom can join or leave the film with one halogen, as at a kink. In rev-vdW-DF2 at 150 to 400 °C a dose converts or removes nearly all of the main solid in the one layer within reach, so with a deeper reach it might go on. Near or below the simulated amounts of Cl* and H*, DFT's layers rebuild the face or react, so their saturation is unsure, and a real face may go on reacting.", "optB88-vdW": 398.0, "RPBE": 373.0}, {"member": "AlI3 and then H2", "note": "None up to 923 K in rev-vdW-DF2, r²SCAN+rVV10, optB88-vdW and RPBE. TaCl4 leaves as fast as its vapour pressure in the model allows at 125 °C in rev-vdW-DF2; 125 °C in r²SCAN+rVV10; 150 to 175 °C in optB88-vdW. That rate is an upper bound, and the pressure can be several powers of ten off, so any etching, onset or end of growth there is unsure. Near or below the simulated amounts of Cl*, DFT's layers rebuild the face or react, so their saturation is unsure, and a real face may go on reacting."}], "agreement": {"margin": 25.0, "all methods but RPBE": {"on_each_member's_sign": {"agree": 4, "disagree": 0}, "on_each_pair's_order": {"agree": 4, "disagree": 0, "too_close_to_tell": 1}}, "all methods": {"on_each_member's_sign": {"agree": 6, "disagree": 0}, "on_each_pair's_order": {"agree": 7, "disagree": 0, "too_close_to_tell": 3}}, "r²SCAN+rVV10 against rev-vdW-DF2": {"on_each_member's_sign": {"agree": 3, "disagree": 0}, "on_each_pair's_order": {"agree": 2, "disagree": 0, "too_close_to_tell": 1}, "mean_difference": -58.3, "mean_absolute_difference_as_percent_of_the_mean_size": 17.6, "mean_absolute_difference_in_changes_between_members_as_percent_of_their_mean_size": 70.6}, "optB88-vdW against rev-vdW-DF2": {"on_each_member's_sign": {"agree": 3, "disagree": 0}, "on_each_pair's_order": {"agree": 2, "disagree": 0, "too_close_to_tell": 1}, "mean_difference": 33.3, "mean_absolute_difference_as_percent_of_the_mean_size": 6.6, "mean_absolute_difference_in_changes_between_members_as_percent_of_their_mean_size": 75.0}, "RPBE against rev-vdW-DF2": {"on_each_member's_sign": {"agree": 3, "disagree": 0}, "on_each_pair's_order": {"agree": 2, "disagree": 0, "too_close_to_tell": 1}, "mean_difference": 58.3, "mean_absolute_difference_as_percent_of_the_mean_size": 16.7, "mean_absolute_difference_in_changes_between_members_as_percent_of_their_mean_size": 76.5}}}, {"quantity": "the width of the film's window of self-limited growth up to 400 °C, in K (25 for each temperature in it)", "methods_and_checks": ["Our own mean-field simulations of thermal ALD on one face of the film, every 25 °C from 50 to 650 °C, with rate constants from plane-wave DFT: rev-vdW-DF2's structures and vibrations, and each functional's single points. Doses are 10 Pa of the precursor for 2 s and 100 Pa of each co-reactant for 10 s. optB88-vdW is close kin to rev-vdW-DF2, and RPBE has no dispersion, which can give a molecule a false barrier to landing. The model has only the film's own surface and buries free carbon only where a quantity says so, so it can miss the decomposition that ends a real window. It assumes that by-products never return, so that an uphill cycle can run, that a dose of Si or B limits itself, and that just one layer of a compound film can react in a cycle, and mixes freely. It also assumes that H and a co-reactant's own species don't crowd the precursor's, though in DFT's layers they do. Many windows rest on that, so a note gives rev-vdW-DF2's value with shared crowding where it differs. Each cycle has its own list of steps, whose choice can change a carbon-bearing precursor's growth hundreds of times, and decide whether there is any. A full layer can jam, since a step's products need their whole size in it, which can give a false lack of growth. Growth can be very sensitive to those sizes: making one residue 7% smaller cut one cycle's a hundredfold, and giving fragments that differ only in H their own sizes, in place of one, moved some onsets by over 200 K, in several functionals alike. Growth counts as the film's where it's near its composition, the precursor doesn't go on depositing with its residues, and no one foreign solid stays favoured, with over one atom a nm² of its foreign elements on the face, through all the doses (in unlimited growth, the precursor's) of the last cycle, or of most of the last ones where they swing. One usually is after some dose, so a real film may be impure. Growth doesn't count as self-limited where a longer dose of the precursor, or of a co-reactant with Al or Zn, was found to raise the deposit steeply, to several layers. All four functionals put every checked deposition from a halide, a carbonyl or RuO4 too far uphill, by about half of its enthalpy's mean size, so a lack of growth, or etching, may be false even where they agree. This model missed our pass mark against published processes (70% of each outcome right, and temperatures within 50 K, better than guessing their median and 75% in order). So did an earlier version, whose cases guided its changes. It ran at its own doses, on flat faces, and is fitted to no case, but wasn't built blind to any. Growth counted, self-limited or not, at any temperature that the paper tried, unless one foreign solid stayed favoured. The figures are rev-vdW-DF2's. Its new cases are too few for a pass. Of 6 processes that grew the metal, it grew it in 3, but all of those are just old cases with one more dose. In 6 that grew an oxide or a nitride, it grew no metal, but nothing else either. For 7 precursors, its temperatures of decomposition were a mean 219 K from the published ones (42% of the absolute temperature; +162 K with its sign), or 120 K (23%; +40 K) if their carbon can become graphite, against 85 K for guessing their median. Many of the published ones are only upper bounds, and one is disputed. On the old cases, which are no test of the changes, it grew the metal in 19 of the 24 that did (RPBE in 4, and rev-vdW-DF2 in 2 if every adsorbate crowds every other), and wrongly in 3 of the 11 that didn't. It was off by 78 K (16%; +58 K) in 18 lowest reported temperatures of growth, against 47 K for guessing, and by 267 K (50%; +255 K) in 8 of decomposition, or 126 K (24%; +37 K) with graphite, against 86 K. Temperatures outside 50 to 650 °C count as those ends, and without graphite 9 of the 15 precursors didn't decompose below 650 °C. Most of the processes that grew the metal burn the ligands of Ru, Rh or Ir, and none confirms the model's growth from a chloride, or of a silicide or an aluminide. The model also missed our pass mark on published processes for Co, Cu, Ni, Pt, W and four nitrides, with no silicide or aluminide among them. They were listed beforehand, but the model was then changed after runs on closely related cycles, and a few weren't calculated. In rev-vdW-DF2 it grew the metal in 13 of 15 that did (7 if every adsorbate crowds every other, and 4 in RPBE), though two of those were only a Cu precursor's own decomposition. The count stayed at 13 until more of nitrogen's steps were added, which made it 14, but that came after these results had been seen, so the gain is no test. It grew the metal in just 2 of 12 more that had been set aside as poorer tests. It grew a conducting nitride in 2 of 10 that did, and only from 450 °C. Of 28 that gave an oxide, another nitride or nothing, it wrongly grew the conductor in 11 (4 with that crowding), and nothing in 14. With O₂ or O₃ as the only co-reactant, all 12 processes of Co, Cu, Ni and W really gave oxides, but it gave the metal in 7. It was off by a mean 122 K (23% of the absolute temperature; +89 K with its sign) in 11 lowest reported temperatures of growth, most of all on the nitrides, against 79 K for guessing their median. In 11 temperatures of decomposition, many only bounds and none on Cu or Ni, it was off by 264 K (51%; +264 K), or 135 K (26%; +84 K) with graphite, against 66 K. Those figures count as 650 °C the 2 that didn't grow below that, and the 7 that didn't decompose (1 with graphite)."], "members": [{"member": "Al(C2H5)3", "note": "TaCl4 leaves as fast as its vapour pressure in the model allows at 125 °C in rev-vdW-DF2; 125 to 150 °C in r²SCAN+rVV10; 150 to 225 °C in optB88-vdW. That rate is an upper bound, and the pressure can be several powers of ten off, so any etching, onset or end of growth there is unsure. In rev-vdW-DF2 at 200 to 400 °C a dose converts or removes nearly all of the main solid in the one layer within reach, so with a deeper reach it might go on. Near or below the simulated amounts of Cl*, DFT's layers rebuild the face or react, so their saturation is unsure, and a real face may go on reacting.", "rev-vdW-DF2": 0.0, "r²SCAN+rVV10": 0.0, "optB88-vdW": 0.0, "RPBE": 0.0}, {"member": "Al(CH3)2Cl and then H2", "note": "No calculated solid limits how fast AlHCl2 can leave, so that volatility is assumed. TaCl4 leaves as fast as its vapour pressure in the model allows at 125 °C in rev-vdW-DF2; 125 °C in r²SCAN+rVV10; 150 °C in optB88-vdW. That rate is an upper bound, and the pressure can be several powers of ten off, so any etching, onset or end of growth there is unsure. In rev-vdW-DF2 at 325 to 400 °C a dose converts or removes nearly all of the main solid in the one layer within reach, so with a deeper reach it might go on. Near or below the simulated amounts of Cl*, DFT's layers rebuild the face or react, so their saturation is unsure, and a real face may go on reacting.", "rev-vdW-DF2": 0.0, "r²SCAN+rVV10": 25.0, "optB88-vdW": 0.0, "RPBE": 0.0}, {"member": "Al(CH3)3", "note": "TaCl4 leaves as fast as its vapour pressure in the model allows at 125 °C in rev-vdW-DF2; 125 to 150 °C in r²SCAN+rVV10; 150 to 175 °C in optB88-vdW. That rate is an upper bound, and the pressure can be several powers of ten off, so any etching, onset or end of growth there is unsure. In rev-vdW-DF2 at 275 to 400 °C a dose converts or removes nearly all of the main solid in the one layer within reach, so with a deeper reach it might go on. Near or below the simulated amounts of Cl*, DFT's layers rebuild the face or react, so their saturation is unsure, and a real face may go on reacting.", "rev-vdW-DF2": 0.0, "r²SCAN+rVV10": 0.0, "optB88-vdW": 0.0, "RPBE": 0.0}, {"member": "Al(CH3)3 and then H2", "note": "TaCl4 leaves as fast as its vapour pressure in the model allows at 125 °C in rev-vdW-DF2; 125 to 150 °C in r²SCAN+rVV10; 150 to 175 °C in optB88-vdW. That rate is an upper bound, and the pressure can be several powers of ten off, so any etching, onset or end of growth there is unsure. In rev-vdW-DF2 at 300 to 400 °C a dose converts or removes nearly all of the main solid in the one layer within reach, so with a deeper reach it might go on. Near or below the simulated amounts of Cl*, DFT's layers rebuild the face or react, so their saturation is unsure, and a real face may go on reacting.", "rev-vdW-DF2": 0.0, "r²SCAN+rVV10": 50.0, "optB88-vdW": 0.0, "RPBE": 0.0}, {"member": "Al(CH3CH(CH2)CH3)3", "note": "TaCl4 leaves as fast as its vapour pressure in the model allows at 125 to 175 °C in rev-vdW-DF2; 175 °C in r²SCAN+rVV10; 150 to 225 °C in optB88-vdW. That rate is an upper bound, and the pressure can be several powers of ten off, so any etching, onset or end of growth there is unsure. In rev-vdW-DF2 at 175 to 400 °C a dose converts or removes nearly all of the main solid in the one layer within reach, so with a deeper reach it might go on. Near or below the simulated amounts of Cl* and H*, DFT's layers rebuild the face or react, so their saturation is unsure, and a real face may go on reacting.", "rev-vdW-DF2": 0.0, "r²SCAN+rVV10": 0.0, "optB88-vdW": 0.0, "RPBE": 0.0}, {"member": "Al(N(CH3)2)3 and then H2", "note": "TaCl4 leaves as fast as its vapour pressure in the model allows at 125 °C in rev-vdW-DF2; 125 °C in r²SCAN+rVV10; 150 to 175 °C in optB88-vdW. That rate is an upper bound, and the pressure can be several powers of ten off, so any etching, onset or end of growth there is unsure. In rev-vdW-DF2 at 300 to 400 °C a dose converts or removes nearly all of the main solid in the one layer within reach, so with a deeper reach it might go on. Near or below the simulated amounts of Cl* and N*, DFT's layers rebuild the face or react, so their saturation is unsure, and a real face may go on reacting.", "rev-vdW-DF2": 0.0, "r²SCAN+rVV10": 0.0, "optB88-vdW": 0.0, "RPBE": 0.0}, {"member": "AlCl3 and then H2", "note": "TaCl4 leaves as fast as its vapour pressure in the model allows at 125 °C in rev-vdW-DF2; 125 °C in r²SCAN+rVV10; 150 to 175 °C in optB88-vdW. That rate is an upper bound, and the pressure can be several powers of ten off, so any etching, onset or end of growth there is unsure. Near or below the simulated amounts of Cl*, DFT's layers rebuild the face or react, so their saturation is unsure, and a real face may go on reacting.", "rev-vdW-DF2": 0.0, "r²SCAN+rVV10": 0.0, "optB88-vdW": 0.0, "RPBE": 0.0}, {"member": "AlH(CH3)2", "note": "TaCl4 leaves as fast as its vapour pressure in the model allows at 125 to 150 °C in rev-vdW-DF2; 125 to 150 °C in r²SCAN+rVV10; 150 to 200 °C in optB88-vdW. That rate is an upper bound, and the pressure can be several powers of ten off, so any etching, onset or end of growth there is unsure. At 225 °C in optB88-vdW the cycles don't settle, but swing, and their mean is given. Such swings need the model's uniform layer, and may not be real. In rev-vdW-DF2 at 175 to 400 °C a dose converts or removes nearly all of the main solid in the one layer within reach, so with a deeper reach it might go on. Near or below the simulated amounts of Cl*, DFT's layers rebuild the face or react, so their saturation is unsure, and a real face may go on reacting.", "rev-vdW-DF2": 0.0, "r²SCAN+rVV10": 0.0, "optB88-vdW": 0.0, "RPBE": 0.0}, {"member": "AlH3(N(CH3)3)", "note": "No calculated solid limits how fast AlHCl2, AlH3 and AlH2Cl can leave, so that volatility is assumed. TaCl4 leaves as fast as its vapour pressure in the model allows at 125 to 150 °C in rev-vdW-DF2; 125 to 175 °C in r²SCAN+rVV10; 150 to 225 °C in optB88-vdW. That rate is an upper bound, and the pressure can be several powers of ten off, so any etching, onset or end of growth there is unsure. Whether the film grows up to 400 °C in rev-vdW-DF2 is reversed if a metal atom can join or leave the film with one halogen, as at a kink. In rev-vdW-DF2 at 150 to 400 °C a dose converts or removes nearly all of the main solid in the one layer within reach, so with a deeper reach it might go on. Near or below the simulated amounts of Cl* and H*, DFT's layers rebuild the face or react, so their saturation is unsure, and a real face may go on reacting.", "rev-vdW-DF2": 0.0, "r²SCAN+rVV10": 0.0, "optB88-vdW": 0.0, "RPBE": 0.0}, {"member": "AlI3 and then H2", "note": "TaCl4 leaves as fast as its vapour pressure in the model allows at 125 °C in rev-vdW-DF2; 125 °C in r²SCAN+rVV10; 150 to 175 °C in optB88-vdW. That rate is an upper bound, and the pressure can be several powers of ten off, so any etching, onset or end of growth there is unsure. Near or below the simulated amounts of Cl*, DFT's layers rebuild the face or react, so their saturation is unsure, and a real face may go on reacting.", "rev-vdW-DF2": 0.0, "r²SCAN+rVV10": 0.0, "optB88-vdW": 0.0, "RPBE": 0.0}], "agreement": {"margin": 25.0, "all methods but RPBE": {"on_each_member's_sign": {"agree": 0, "disagree": 0, "too_close_to_tell": 10}, "on_each_pair's_order": {"agree": 0, "disagree": 0, "too_close_to_tell": 45}}, "all methods": {"on_each_member's_sign": {"agree": 0, "disagree": 0, "too_close_to_tell": 10}, "on_each_pair's_order": {"agree": 0, "disagree": 0, "too_close_to_tell": 45}}, "r²SCAN+rVV10 against rev-vdW-DF2": {"on_each_member's_sign": {"agree": 0, "disagree": 0, "too_close_to_tell": 10}, "on_each_pair's_order": {"agree": 0, "disagree": 0, "too_close_to_tell": 45}, "mean_difference": 7.5, "mean_absolute_difference_as_percent_of_the_mean_size": null, "mean_absolute_difference_in_changes_between_members_as_percent_of_their_mean_size": null}, "optB88-vdW against rev-vdW-DF2": {"on_each_member's_sign": {"agree": 0, "disagree": 0, "too_close_to_tell": 10}, "on_each_pair's_order": {"agree": 0, "disagree": 0, "too_close_to_tell": 45}, "mean_difference": 0.0, "mean_absolute_difference_as_percent_of_the_mean_size": null, "mean_absolute_difference_in_changes_between_members_as_percent_of_their_mean_size": null}, "RPBE against rev-vdW-DF2": {"on_each_member's_sign": {"agree": 0, "disagree": 0, "too_close_to_tell": 10}, "on_each_pair's_order": {"agree": 0, "disagree": 0, "too_close_to_tell": 45}, "mean_difference": 0.0, "mean_absolute_difference_as_percent_of_the_mean_size": null, "mean_absolute_difference_in_changes_between_members_as_percent_of_their_mean_size": null}}}]}